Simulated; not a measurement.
{"formula": "Sc3NiIr2", "space_group": "P-3m1", "property": "magnetic ground state among collinear orders", "method": {"name": "r²SCAN", "program": "dft", "known_error": "On metals of V to Ni other than oxides and halides in our tests, it told rightly whether a magnet has a net moment or is an antiferromagnet in 82 of 96, made strong magnets' net moments 14% too large on average, and gave moments to 13 of 22 that have no magnetic order. Its competing phases and elements may have used any of our builds. Put on one zero, their energies agreed within 0.13 meV per atom in nine of ten, but about one magnetic run in fifty ended in another state."}, "notes": ["The moments are spins alone, and a site's is that within a sphere whose radius is about 0.4 of its atom's shortest bond.", "A label such as Ir2 counts that element's sites, in the structure's order.", "The values with spin–orbit coupling rest on a further run, with no atom moved and the spins started along c. All the others leave it out.", "Plain r²SCAN's moments in the antiferromagnetic metals that we tested were about right where the measured ones are large, but 1 to 2 μB too high where those are about 2 μB or less. Plain r²SCAN also gives moments, small or large, to many metals that have no magnetic order."], "caution": "Some of these results are doubtful; see the notes after them.", "values": {"magnetic_order": "antiferromagnetic", "kind_of_order_is_decided_in_this_method": true, "net_moment_μB_per_formula_unit": 0.0, "site_moments_μB": {"Ni": [0.42, -0.42], "Ir2": [0.09, -0.09], "Ir3": [0.08, -0.08]}, "with_spin_orbit": {"sizes_of_spin_moments_μB": {"Ni": 0.44}}, "without_it_on_the_same_k_points": {"sizes_of_spin_moments_μB": {"Ni": 0.4}}, "list_of_orders": [{"order": "the ground state's order (spins opposed in none of the Ni–Ni pairs at 4.52 Å, all at 4.57 Å and none at 7.77 Å)", "energy_meV_per_magnetic_atom": -6.8}, {"order": "spins opposed in none of the Ni–Ni pairs at 4.52 Å, all at 4.57 Å and all at 7.77 Å", "energy_meV_per_magnetic_atom": -5.8}, {"order": "spins opposed in 2/3 of the Ni–Ni pairs at 4.52 Å, 1/3 at 4.57 Å and 2/3 at 7.77 Å", "energy_meV_per_magnetic_atom": -4.9}, {"order": "spins opposed in none of the Ni–Ni pairs at 4.52 Å, none at 4.57 Å and all at 7.77 Å", "energy_meV_per_magnetic_atom": -2.4}, {"order": "no moments", "energy_meV_per_magnetic_atom": 0}]}, "structure": {"cell": {"a": 4.52, "c": 11.078}, "sites": [["Sc", "2c", 0, 0, 0.2482], ["Sc", "2d", "1/3", "2/3", 0.0827], ["Sc", "2d", "1/3", "2/3", 0.5845], ["Ni", "2d", "1/3", "2/3", 0.8312], ["Ir", "1a", 0, 0, 0], ["Ir", "1b", 0, 0, 0.5], ["Ir", "2d", "1/3", "2/3", 0.3308]], "relaxed_in": "r²SCAN", "starting_structure": "a guess, made by putting other elements into another crystal's structure, and relaxing or resizing it with learned potentials"}, "ground_state": {"method": "r²SCAN", "program": "dft", "energy_above_hull_meV_per_atom": 2}, "notes_on_the_results": {"notes": ["By their coarse meshes of k-points, the list's energies can be several meV off.", "Spins are parallel out to 4.52 Å, and opposed in all of the Ni–Ni pairs at 4.56 Å and in all at 6.42 Å. The spins form (001) layers 3.7 to 7.3 Å apart, two up and two down. Only some starts reach its moments, and DFT often gives such a metal moments that the real one lacks, so this one's may not be real.", "This is the lowest state found from 11 collinear starts. The list's distances and energies, per Ni, are from rougher runs with fewer k-points, on the structure relaxed from parallel spins. With the two compared states relaxed and with the full k-points, this state lies 6.7 meV per Ni below the state without moments."]}}